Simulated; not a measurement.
{"material": "Fd-3m Si(100) on I4₁/a CaWO₄(001)", "family": "junctions of semiconductors and insulators", "design": {"substrate": "CaWO4", "film": "Si", "fit": 1}, "method": "One abrupt interface between two stoichiometric slabs in vacuum, at 0 K, with the film strained to the substrate. Indices are on the axes of each space group's standard setting. Each crystal was relaxed beforehand in r²SCAN+rVV10 in VASP. The learned potential PET-MAD ranked its faces and endings, and with D3 chose the arrangement, and but for magnetic metals and some other magnets set the film's thinning and inner displacements and each slab's far face, which DFT holds as they are. r²SCAN+rVV10 in our DFT code (PAW, 480 eV, dipole correction) relaxed up to 6 Å on each side of the interface, and the same atoms of each slab alone, for up to three pairs of endings. The values are those of the pair with the highest work of separation less the cost of its two cuts, which is the potential's less what the bare slabs gain in DFT. Band edges are those of the unstrained bulk crystals in HSE06, plus any spin–orbit shift from r²SCAN in VASP, lined up by the atoms' potentials in each slab's middle, and followed to the interface along any field there.", "check_against_measurements": {"summary": "The valence offsets were compared with published measurements on 103 pairs, whatever face was measured, and the conduction offsets on 40, many of them derived from measured gaps. They were 0.91 and 0.93 eV off (root mean square). Half of the valence offsets were within 0.38 eV, but 19 missed by over 1 eV, and the worst by 3.9 eV. Sorted afterwards, those with a face that is said to be made neutral by a partly filled plane, or with a warning of a field, did no better than predicting no change, and those with a gap of over 6 eV were about 1.2 eV off. The work and the dipole are unchecked. About a fifth of the library was added after this comparison: most of its magnets, ordered alloys and semimetals, every crystal of over 24 atoms, and those with Pr, Nd or a noble gas.", "properties": {"valence offset": {"bar": "missed, with a mean error in a change of 0.92 eV, against a bar of 0.35 and 1.76 for predicting no change", "least_change_taken_as_resolved": "0.95 eV"}, "conduction offset": {"bar": "missed, with a mean error in a change of 0.70 eV, against a bar of 0.35 and 1.42 for predicting no change", "least_change_taken_as_resolved": "0.95 eV"}}}, "known_limit": "Our DFT code often warns that a k-mesh, which is shifted off Γ, lacks the crystal's symmetry. For 107 bulk crystals with that warning, the HSE06 gaps were within 0.1 eV of VASP's. Its effect on the slabs is untested.", "warnings": ["Nothing tests how far the two crystals would react in time, or whether this interface could be grown. Other faces, endings or oxygen contents can give very different values."], "caution": "Some of these results are doubtful; see the notes after them.", "substrate": {"formula": "CaWO4", "space_group": "I4_1/a", "lattice_lengths_A": [5.222, 5.222, 11.258], "face": "(001)", "cells_in_the_ending": 1, "outer_planes_before_relaxing": "O₂, CaW at 1.0 Å, O₂ at 2.0 Å, O₂ at 2.8 Å", "on_the_relaxed_bare_face": "each element's outermost atom lies at a depth of 0.0 Å for O, 1.0 Å for W and 1.0 Å for Ca", "hse06_gap_eV": 5.58, "r2scan_rvv10_gap_without_spin_orbit_coupling_eV": 4.54, "spin_orbit_coupling_included": true, "bare_ionisation_energy_eV": 8.59, "bare_electron_affinity_eV": 3.01}, "film": {"formula": "Si", "space_group": "Fd-3m", "lattice_lengths_A": [5.431, 5.431, 5.431], "face": "(100)", "cells_in_the_ending": 1, "outer_planes_before_relaxing": "Si, Si at 1.4 Å, Si at 2.7 Å", "note": "The lattice lengths are the unstrained crystal's, and the bare levels the strained film's.", "hse06_gap_eV": 1.12, "r2scan_rvv10_gap_without_spin_orbit_coupling_eV": 0.72, "spin_orbit_coupling_included": false, "bare_ionisation_energy_eV": 5.21, "bare_electron_affinity_eV": 4.09}, "fit": "2 cells of Si(100) on 1 of CaWO₄(001), with [010] along [100], in 27.3 Å² and 80 atoms; the film is strained by −3.9% and −3.9% in the plane and +3.4% along its normal", "values": {"valence_offset_eV": 5.01, "conduction_offset_eV": 0.54, "work_of_separation_J_per_m2": 0.87, "shortest_distance_across_A": 1.78, "interface_dipole_eV": 1.63, "alignment": "staggered (type II), with the lower conduction edge in CaWO₄ and the higher valence edge in Si"}, "standard_errors": {"valence_offset_eV": 0.2, "conduction_offset_eV": 0.2, "interface_dipole_eV": 0.2}, "definitions": {"valence_offset_eV": "The film's valence edge less the substrate's.", "conduction_offset_eV": "The film's conduction edge less the substrate's.", "work_of_separation_J_per_m2": "The energy to part the interface into two relaxed slabs, with the film still strained.", "shortest_distance_across_A": "The shortest distance between an atom of the substrate and one of the film.", "interface_dipole_eV": "How far joining raises the film's levels against the substrate's, from where a common vacuum level puts them.", "standard_errors": "Rough allowances for tied endings, a field in a slab, charge in r²SCAN's bands or a semimetal's gap on the k-mesh. They aren't statistical, and leave out the method's own error."}, "search": ["the learned potential PET-MAD, with D3's dispersion, relaxed 32 placings, and has a work of separation of 1.07 J/m² for this one", "CaWO₄ ends, before relaxing and in one cell of its face, in O₂, CaW at 1.0 Å, O₂ at 2.0 Å, O₂ at 2.8 Å", "Si ends, before relaxing and in one cell of its face, in Si, Si at 1.4 Å, Si at 2.7 Å", "the far face of Si, away from the interface, is capped with hydrogen, which the count of atoms includes"], "other_endings": [], "bonding": "shortest distance across 1.78 Å (Si–O, the film's atom first); contacts within 1.17 times their covalent radii and 0.7 Å of both atoms' shortest: Si–O 3.7 per nm² at 1.78 Å, Si–Ca 3.7 per nm² at 2.95 Å", "structure": {"cell_A": [[5.222, 0.0, 0.0], [0.0, 5.222, 0.0], [0.0, 0.0, 57.6]], "symbols": "O O Ca W O O O O Ca W O O O O Ca W O O O O Ca W O O O O Ca W O O O O Ca W O O O O Ca W O O Si Si Si Si Si Si Si Si Si Si Si Si Si Si Si Si Si H H Si Si Si Si Si Si Si Si Si Si Si Si Si Si Si Si Si H H", "substrate_atoms": 42, "positions_from_the_learned_potential_A": [[0.89, 4.07, 6.57], [4.33, 1.17, 6.57], [2.61, 2.61, 7.58], [5.22, 0.0, 7.56], [3.93, 4.31, 8.46], [1.29, 0.91, 8.46], [1.25, 3.47, 9.37], [3.97, 1.75, 9.37], [2.61, 0.0, 10.31], [5.22, 2.61, 10.32], [4.4, 3.86, 11.3], [0.82, 1.36, 11.3], [3.43, 1.35, 12.19], [1.79, 3.87, 12.19], [0.0, 0.0, 13.16], [2.61, 2.61, 13.16], [1.35, 1.79, 14.14], [3.87, 3.43, 14.14], [3.87, 0.82, 15.0], [1.35, 4.4, 15.0], [0.0, 2.61, 15.98], [2.61, 0.0, 15.98], [1.79, 1.26, 16.96], [3.43, 3.96, 16.96], [0.82, 3.96, 17.81], [4.4, 1.26, 17.81], [2.61, 2.61, 18.79], [0.0, 0.0, 18.79], [3.96, 4.4, 19.77], [1.26, 0.82, 19.77], [1.3, 3.43, 20.7], [3.93, 1.78, 20.67], [2.6, 0.01, 21.58], [5.21, 2.61, 21.58], [4.38, 3.84, 22.59], [0.78, 1.41, 22.64], [3.34, 1.24, 23.57], [1.86, 3.99, 23.65], [5.22, 0.01, 24.35], [2.77, 2.68, 24.47], [1.63, 2.11, 25.77], [4.17, 3.33, 25.27], [1.51, 2.79, 49.63], [3.06, 3.86, 48.29], [1.75, 5.16, 46.89], [0.42, 3.87, 45.49], [1.72, 2.57, 44.1], [3.03, 3.87, 42.69], [1.72, 5.18, 41.29], [0.42, 3.87, 39.89], [1.72, 2.57, 38.48], [3.03, 3.87, 37.08], [1.72, 5.18, 35.67], [0.42, 3.87, 34.27], [1.72, 2.57, 32.87], [3.03, 3.87, 31.51], [1.75, 5.11, 30.06], [0.37, 3.92, 28.59], [1.18, 2.01, 27.47], [1.86, 2.44, 51.03], [0.47, 3.83, 49.8], [4.12, 0.18, 49.63], [0.44, 1.24, 48.29], [4.36, 2.55, 46.89], [3.03, 1.26, 45.49], [4.33, 5.18, 44.1], [0.42, 1.26, 42.69], [4.33, 2.57, 41.29], [3.03, 1.26, 39.89], [4.33, 5.18, 38.48], [0.42, 1.26, 37.08], [4.33, 2.57, 35.67], [3.03, 1.26, 34.27], [4.33, 5.18, 32.87], [0.41, 1.27, 31.42], [4.29, 2.63, 30.05], [3.03, 1.24, 28.68], [4.68, 0.4, 27.26], [4.47, 5.05, 51.03], [3.08, 1.22, 49.8]], "relaxed_positions_A": [[0.89, 4.07, 6.57], [4.33, 1.17, 6.57], [2.61, 2.61, 7.58], [5.22, 0.0, 7.56], [3.93, 4.31, 8.46], [1.29, 0.91, 8.46], [1.25, 3.47, 9.37], [3.97, 1.75, 9.37], [2.61, 0.0, 10.31], [5.22, 2.61, 10.32], [4.4, 3.86, 11.3], [0.82, 1.36, 11.3], [3.43, 1.35, 12.19], [1.79, 3.87, 12.19], [0.0, 0.0, 13.16], [2.61, 2.61, 13.16], [1.35, 1.79, 14.14], [3.87, 3.43, 14.14], [3.87, 0.82, 15.0], [1.35, 4.4, 15.0], [0.0, 2.61, 15.98], [2.61, 0.0, 15.98], [1.79, 1.26, 16.96], [3.43, 3.96, 16.96], [0.82, 3.96, 17.81], [4.4, 1.26, 17.81], [2.61, 2.61, 18.79], [0.0, 0.0, 18.79], [3.96, 4.4, 19.77], [1.26, 0.82, 19.77], [1.29, 3.43, 20.64], [3.96, 1.77, 20.62], [2.61, -0.0, 21.63], [5.23, 2.6, 21.57], [4.4, 3.85, 22.54], [0.81, 1.39, 22.61], [3.38, 1.26, 23.51], [1.85, 3.94, 23.56], [5.23, -0.0, 24.36], [2.76, 2.66, 24.46], [1.62, 2.14, 25.76], [4.14, 3.38, 25.23], [1.5, 2.82, 49.58], [3.05, 3.88, 48.24], [1.74, 5.19, 46.85], [0.41, 3.9, 45.45], [1.71, 2.6, 44.05], [3.02, 3.9, 42.65], [1.71, 5.21, 41.24], [0.41, 3.9, 39.84], [1.71, 2.6, 38.43], [3.02, 3.9, 37.03], [1.71, 5.21, 35.63], [0.41, 3.9, 34.22], [1.71, 2.6, 32.82], [3.02, 3.9, 31.47], [1.74, 5.12, 30.02], [0.36, 3.95, 28.55], [1.14, 2.02, 27.47], [1.86, 2.47, 50.98], [0.46, 3.86, 49.75], [4.12, 0.21, 49.58], [0.44, 1.27, 48.24], [4.35, 2.58, 46.85], [3.02, 1.29, 45.45], [4.33, 5.21, 44.05], [0.41, 1.29, 42.65], [4.33, 2.6, 41.24], [3.02, 1.29, 39.84], [4.33, 5.21, 38.43], [0.41, 1.29, 37.03], [4.33, 2.6, 35.63], [3.02, 1.29, 34.22], [4.33, 5.21, 32.82], [0.41, 1.29, 31.37], [4.28, 2.66, 30.01], [3.01, 1.27, 28.65], [4.64, 0.42, 27.22], [4.47, 5.08, 50.98], [3.07, 1.25, 49.75]], "largest_force_eV_per_A": 0.011}, "notes_on_the_results": {"warnings": ["Alone, the slab of Si has states deep in its gap, as a face that isn't fully reconstructed does. Its bare levels, the dipole and the work may therefore be far from a real surface's, and so may the line-up where the crystals hardly bond.", "In r²SCAN's narrower gaps the two crystals' bands overlap, so charge that passes between them may make the offsets too small."]}, "run_times": ["structure search with the learned potential PET-MAD and D3 (80 atoms): 169 s on 16 vCPUs (AMD EPYC).", "r²SCAN+rVV10 potentials and edges of a bulk crystal in our DFT code, 2 runs (2 to 12 atoms): 5 to 8 s each on 16 vCPUs (Intel Xeon).", "HSE06 band edges of a bulk crystal in our DFT code, 2 runs (2 to 12 atoms): 6 to 14 s each on 16 vCPUs (AMD EPYC, Intel Xeon).", "r²SCAN+rVV10 relaxation of a slab in our DFT code, 3 runs (38 to 80 atoms): 64 to 176 s each on 16 vCPUs (AMD EPYC).", "r²SCAN+rVV10 single point of a slab in our DFT code, 3 runs (38 to 80 atoms): 19 to 47 s each on 16 vCPUs (AMD EPYC)."]}